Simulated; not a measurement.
{"series": "Adsorption of the compounds SiX4 on a free monolayer of WS₂, beyond DFT", "what_changes": "the ligands", "about": "These values are gathered from the members' own records, and the series may have further members that aren't given here. A pair of members is compared in the methods that have both. The methods disagree on it if two put it in opposite orders, each by more than any stated margin, and it's otherwise too close to tell if one is within that margin. Signs are counted likewise. A percentage is null where the mean size is within the margin. Agreement between methods doesn't show that they're right.", "quantities": [{"quantity": "adsorption energy, in eV", "methods_and_checks": ["Plane-wave PAW DFT, with one adsorbate in a periodic slab's cell. A learned potential proposed the poses, r²SCAN+rVV10 relaxed the best, and the other functionals took its lowest structure, which they relaxed again on metals and left as it was elsewhere, so another form may be lower in them. Each value is for the lowest structure found in which the adsorbate stays whole, counted from the clean slab and the free adsorbate, and is negative for binding. A member that reacted in every start, or in effect in its lowest structure, is missing. Reactions weren't searched for and no barrier was calculated, so a member with no remark on a lower product may be only metastable too. Members can also differ in their cell, as each one's coverage shows, and unlike surfaces in their slab's thickness and in how fully they're ended. The methods beyond DFT are single points on r²SCAN+rVV10's structures. The RPA takes the whole slab and PBEsol's orbitals, and rSE adds renormalised single excitations. A CCSD(T)-corrected value is RPA+rSE's on the slab, or failing that r²SCAN+rVV10's, plus CCSD(T)'s difference from it on a capped cluster."], "members": [{"member": "SiH4", "note": "0.7 per nm²; no bond to the surface; in r²SCAN+rVV10 its class is unchecked against measurements; in RPA+rSE its class is unchecked against measurements", "RPA+rSE": -0.18, "RPA": -0.15, "r²SCAN+rVV10": -0.18, "rev-vdW-DF2": -0.19, "RPBE-D3": -0.22, "HSE06-D3": -0.32, "ωB97M-V": -0.23}, {"member": "SiCl4", "note": "0.7 per nm²; no bond to the surface; in r²SCAN+rVV10 its class is unchecked against measurements; in RPA+rSE its class is unchecked against measurements", "RPA+rSE": -0.38, "RPA": -0.34, "r²SCAN+rVV10": -0.38, "rev-vdW-DF2": -0.37, "RPBE-D3": -0.44, "HSE06-D3": -0.65, "ωB97M-V": -0.48}], "agreement": {"margin": 0.05, "all methods": {"on_each_member's_sign": {"agree": 2, "disagree": 0}, "on_each_pair's_order": {"agree": 1, "disagree": 0}}, "RPA against RPA+rSE": {"on_each_member's_sign": {"agree": 2, "disagree": 0}, "on_each_pair's_order": {"agree": 1, "disagree": 0}, "mean_difference": 0.035, "mean_absolute_difference_as_percent_of_the_mean_size": 12.5, "mean_absolute_difference_in_changes_between_members_as_percent_of_their_mean_size": 5.0}, "r²SCAN+rVV10 against RPA+rSE": {"on_each_member's_sign": {"agree": 2, "disagree": 0}, "on_each_pair's_order": {"agree": 1, "disagree": 0}, "mean_difference": 0.0, "mean_absolute_difference_as_percent_of_the_mean_size": 0.0, "mean_absolute_difference_in_changes_between_members_as_percent_of_their_mean_size": 0.0}, "rev-vdW-DF2 against RPA+rSE": {"on_each_member's_sign": {"agree": 2, "disagree": 0}, "on_each_pair's_order": {"agree": 1, "disagree": 0}, "mean_difference": 0.0, "mean_absolute_difference_as_percent_of_the_mean_size": 3.6, "mean_absolute_difference_in_changes_between_members_as_percent_of_their_mean_size": 10.0}, "RPBE-D3 against RPA+rSE": {"on_each_member's_sign": {"agree": 2, "disagree": 0}, "on_each_pair's_order": {"agree": 1, "disagree": 0}, "mean_difference": -0.05, "mean_absolute_difference_as_percent_of_the_mean_size": 17.9, "mean_absolute_difference_in_changes_between_members_as_percent_of_their_mean_size": 10.0}, "HSE06-D3 against RPA+rSE": {"on_each_member's_sign": {"agree": 2, "disagree": 0}, "on_each_pair's_order": {"agree": 1, "disagree": 0}, "mean_difference": -0.205, "mean_absolute_difference_as_percent_of_the_mean_size": 73.2, "mean_absolute_difference_in_changes_between_members_as_percent_of_their_mean_size": 65.0}, "ωB97M-V against RPA+rSE": {"on_each_member's_sign": {"agree": 2, "disagree": 0}, "on_each_pair's_order": {"agree": 1, "disagree": 0}, "mean_difference": -0.075, "mean_absolute_difference_as_percent_of_the_mean_size": 26.8, "mean_absolute_difference_in_changes_between_members_as_percent_of_their_mean_size": 25.0}}}]}